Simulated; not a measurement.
{"formula": "Y2NiAg", "space_group": "P2_1/m", "property": "Bader charges", "method": {"name": "r²SCAN, with Bader's analysis of the density", "program": "our DFT code", "known_error": "In our tests on over 100 crystals, our DFT code's and VASP's mean charges of an element differed by 0.01 e in the median, and by about 0.3 e at most, in perchlorates, where our DFT code's match a calculation with all the electrons."}, "notes": ["A Bader charge is not an oxidation state: in a salt it's usually smaller, and in an alloy it also counts how the atoms share the space.", "Our own script averages the atoms' charges, and gives any maximum of the density on a bond between two like atoms of a non-metal or metalloid to those atoms.", "Electrons between the atoms, as in an electride, count as an atom's unless the density has a maximum there."], "structure": {"cell": {"a": 5.617, "b": 4.499, "c": 7.563, "beta": 110.88}, "sites": [["Y", "2e", 0.2352, 0.25, 0.4251], ["Y", "2e", 0.2087, 0.25, 0.9351], ["Ni", "2e", 0.6506, 0.25, 0.7891], ["Ag", "2e", 0.6631, 0.25, 0.2855]], "relaxed_in": "r²SCAN", "starting_structure": "a guess, made by putting other elements into a known structure and scaling its cell"}, "values": {"mean_charges_e": {"Y": 1.54, "Ni": -1.58, "Ag": -1.51}, "mean_basin_volumes_Å3": {"Y": 17.3, "Ni": 25.7, "Ag": 28.9}}, "ground_state": {"method": "r²SCAN", "program": "our DFT code", "energy_above_hull_meV_per_atom": 44, "magnetic_order": "none"}, "run_times": {"this_property": ["Our DFT code, r²SCAN single point with Bader charges (8 atoms, 490 k-points): 14 s on 16 vCPUs (AMD EPYC)."]}}